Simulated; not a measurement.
{"formula": "Sc4SBr6", "space_group": "Pbam", "property": "Bader charges", "method": {"name": "r²SCAN+rVV10, with Bader's analysis of the density", "program": "our DFT code", "known_error": "In our tests on over 100 crystals, our DFT code's and VASP's mean charges of an element differed by 0.01 e in the median, and by about 0.3 e at most, in perchlorates, where our DFT code's match a calculation with all the electrons."}, "notes": ["Sites are numbered by element in the order of the structure's list, and are given only where an element's atoms differ by 0.05 e or more.", "A Bader charge is not an oxidation state: in a salt it's usually smaller, and in an alloy it also counts how the atoms share the space.", "Our own script averages the atoms' charges, and gives any maximum of the density on a bond between two like atoms of a non-metal or metalloid to those atoms.", "Electrons between the atoms, as in an electride, count as an atom's unless the density has a maximum there."], "structure": {"cell": {"a": 12.249, "b": 12.855, "c": 3.785}, "sites": [["Sc", "4g", 0.1246, 0.1488, 0], ["Sc", "4h", 0.1056, 0.9199, 0.5], ["S", "2a", 0, 0, 0], ["Br", "4g", 0.2378, 0.8252, 0], ["Br", "4h", 0.0153, 0.2594, 0.5], ["Br", "4h", 0.238, 0.5731, 0.5]], "relaxed_in": "r²SCAN+rVV10", "starting_structure": "a guess, made by putting other elements into another crystal's structure, and relaxing or resizing it with learned potentials"}, "values": {"mean_charges_e": {"Sc": 1.62, "S": -1.99, "Br": -0.75}, "charges_of_unlike_sites_e": {"Sc1": 1.65, "Sc2": 1.59}, "mean_basin_volumes_Å3": {"Sc": 11.2, "S": 25.1, "Br": 34.1}}, "ground_state": {"method": "r²SCAN+rVV10", "program": "our DFT code", "energy_above_hull_meV_per_atom": 10, "magnetic_order": "none"}, "notes_on_the_results": {"notes": ["The basins leave out 8% of the cell, where the density is under 0.001 electrons per bohr³."]}, "run_times": {"this_property": ["Our DFT code, r²SCAN+rVV10 single point with Bader charges (22 atoms, 162 k-points): 38 s on 16 vCPUs (Intel Xeon)."]}}